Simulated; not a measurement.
{"series": "Wet etching by HF with H₃O⁺, with 3 further water molecules: Si–GeH₃, with OH or GeH₃ on the centre", "what_changes": "the number of GeH₃ groups on the centre", "about": "These values are gathered from the members' own records, and the series may have further members that aren't given here. A pair of members is compared in the methods that have both. The methods disagree on it if two put it in opposite orders, each by more than any stated margin, and it's otherwise too close to tell if one is within that margin. Signs are counted likewise. A percentage is null where the mean size is within the margin. Agreement between methods doesn't show that they're right.", "quantities": [{"quantity": "the free-energy barrier at 25 °C, in kJ/mol, as the largest rise from the separate reactants, their complex or an intermediate", "methods_and_checks": ["Each cluster is a free molecule, whose name gives the bond that breaks after a dash, or as atoms 1 and 2 of its SMILES, and one step's rate isn't a film's etch rate. The functionals' values are def2-TZVPD single points by PySCF 2.15.1, in SMD water unless another continuum is named, on B3LYP-D4's structures, which a learned potential proposed, and with B3LYP-D4's vibrations. Any CCSD(T) is Psi4 1.11's DLPNO, with MP2's correction to the basis limit and ωB97M-V's solvation. The separate reactants are the cluster alone, and the etchant with its waters, each at 1 mol/L but for water, which is pure. Every method's barrier is along the path whose top is the lowest found by ωB97M-V, though it may start from a minimum beside that path, and every method's highest free energy is on that same path, which needn't be the lowest by the other methods. These calculations missed their check against measurements. ωB97M-V's barriers are 13 kJ/mol (17%) off on average for molecules in water, and order 49 of 53 clearly different pairs rightly, but its differences are about as far off as the measured ones are large. Against films' etch rates it's 27 kJ/mol (30%) off for Si, Ge and their compounds, and 44 (54%) too low for metals' oxides. It orders only 24 of 35 clear pairs of films rightly, and wrongly makes nitride faster than silica in dilute HF, and Ge slower than Si in H₂O₂.", "The etchant's parts start together, and the cost of bringing them together from a dilute bath is left out."], "members": [{"member": "Si(OH)₃–GeH₃", "note": "Associative. Its zero leaves out the coming together of HF and H₃O⁺ from a dilute bath, whose free energy is +21 kJ/mol by ωB97M-V at 1 mol/L, from three waters round each.", "ωB97M-V": 73.0, "PBE0-D3(BJ)": 78.3, "r²SCAN-D4": 74.3, "LC-ωPBE-D3(BJ)": 96.6, "ωB97M-V in C-PCM": 90.9}, {"member": "Si(GeH₃)(OH)₂–GeH₃", "note": "Associative. Its zero leaves out the coming together of HF and H₃O⁺ from a dilute bath, whose free energy is +21 kJ/mol by ωB97M-V at 1 mol/L, from three waters round each.", "ωB97M-V": 69.8, "PBE0-D3(BJ)": 78.6, "r²SCAN-D4": 73.5, "LC-ωPBE-D3(BJ)": 97.2, "ωB97M-V in C-PCM": 94.5}, {"member": "Si(GeH₃)₂(OH)–GeH₃", "note": "Associative. Its zero leaves out the coming together of HF and H₃O⁺ from a dilute bath, whose free energy is +21 kJ/mol by ωB97M-V at 1 mol/L, from three waters round each.", "ωB97M-V": 102.5, "PBE0-D3(BJ)": 109.9, "r²SCAN-D4": 109.0, "LC-ωPBE-D3(BJ)": 127.2, "ωB97M-V in C-PCM": 127.7}, {"member": "Si(GeH₃)₃–GeH₃", "note": "Direct. Its zero leaves out the coming together of HF and H₃O⁺ from a dilute bath, whose free energy is +21 kJ/mol by ωB97M-V at 1 mol/L, from three waters round each.", "ωB97M-V": 143.3, "PBE0-D3(BJ)": 155.1, "r²SCAN-D4": 150.8, "LC-ωPBE-D3(BJ)": 163.5, "ωB97M-V in C-PCM": 176.4}], "agreement": {"margin": 4.0, "all methods": {"on_each_member's_sign": {"agree": 4, "disagree": 0}, "on_each_pair's_order": {"agree": 5, "disagree": 0, "too_close_to_tell": 1}}, "PBE0-D3(BJ) against ωB97M-V": {"on_each_member's_sign": {"agree": 4, "disagree": 0}, "on_each_pair's_order": {"agree": 5, "disagree": 0, "too_close_to_tell": 1}, "mean_difference": 8.32, "mean_absolute_difference_as_percent_of_the_mean_size": 8.6, "mean_absolute_difference_in_changes_between_members_as_percent_of_their_mean_size": 8.4}, "r²SCAN-D4 against ωB97M-V": {"on_each_member's_sign": {"agree": 4, "disagree": 0}, "on_each_pair's_order": {"agree": 5, "disagree": 0, "too_close_to_tell": 1}, "mean_difference": 4.75, "mean_absolute_difference_as_percent_of_the_mean_size": 4.9, "mean_absolute_difference_in_changes_between_members_as_percent_of_their_mean_size": 8.6}, "LC-ωPBE-D3(BJ) against ωB97M-V": {"on_each_member's_sign": {"agree": 4, "disagree": 0}, "on_each_pair's_order": {"agree": 5, "disagree": 0, "too_close_to_tell": 1}, "mean_difference": 24.0, "mean_absolute_difference_as_percent_of_the_mean_size": 24.7, "mean_absolute_difference_in_changes_between_members_as_percent_of_their_mean_size": 9.1}, "ωB97M-V in C-PCM against ωB97M-V": {"on_each_member's_sign": {"agree": 4, "disagree": 0}, "on_each_pair's_order": {"agree": 5, "disagree": 0, "too_close_to_tell": 1}, "mean_difference": 25.2, "mean_absolute_difference_as_percent_of_the_mean_size": 26.0, "mean_absolute_difference_in_changes_between_members_as_percent_of_their_mean_size": 18.4}}}, {"quantity": "the path's highest free energy above the separate reactants at 25 °C, in kJ/mol", "methods_and_checks": ["Each cluster is a free molecule, whose name gives the bond that breaks after a dash, or as atoms 1 and 2 of its SMILES, and one step's rate isn't a film's etch rate. The functionals' values are def2-TZVPD single points by PySCF 2.15.1, in SMD water unless another continuum is named, on B3LYP-D4's structures, which a learned potential proposed, and with B3LYP-D4's vibrations. Any CCSD(T) is Psi4 1.11's DLPNO, with MP2's correction to the basis limit and ωB97M-V's solvation. The separate reactants are the cluster alone, and the etchant with its waters, each at 1 mol/L but for water, which is pure. Every method's barrier is along the path whose top is the lowest found by ωB97M-V, though it may start from a minimum beside that path, and every method's highest free energy is on that same path, which needn't be the lowest by the other methods. These calculations missed their check against measurements. ωB97M-V's barriers are 13 kJ/mol (17%) off on average for molecules in water, and order 49 of 53 clearly different pairs rightly, but its differences are about as far off as the measured ones are large. Against films' etch rates it's 27 kJ/mol (30%) off for Si, Ge and their compounds, and 44 (54%) too low for metals' oxides. It orders only 24 of 35 clear pairs of films rightly, and wrongly makes nitride faster than silica in dilute HF, and Ge slower than Si in H₂O₂.", "The etchant's parts start together, and the cost of bringing them together from a dilute bath is left out."], "members": [{"member": "Si(OH)₃–GeH₃", "ωB97M-V": 73.0, "PBE0-D3(BJ)": 78.3, "r²SCAN-D4": 74.3, "LC-ωPBE-D3(BJ)": 96.6, "ωB97M-V in C-PCM": 90.9}, {"member": "Si(GeH₃)(OH)₂–GeH₃", "ωB97M-V": 69.8, "PBE0-D3(BJ)": 78.6, "r²SCAN-D4": 73.5, "LC-ωPBE-D3(BJ)": 97.2, "ωB97M-V in C-PCM": 94.5}, {"member": "Si(GeH₃)₂(OH)–GeH₃", "ωB97M-V": 102.5, "PBE0-D3(BJ)": 109.9, "r²SCAN-D4": 109.0, "LC-ωPBE-D3(BJ)": 127.2, "ωB97M-V in C-PCM": 127.7}, {"member": "Si(GeH₃)₃–GeH₃", "ωB97M-V": 143.3, "PBE0-D3(BJ)": 155.1, "r²SCAN-D4": 150.8, "LC-ωPBE-D3(BJ)": 163.5, "ωB97M-V in C-PCM": 176.4}], "agreement": {"margin": 4.0, "all methods": {"on_each_member's_sign": {"agree": 4, "disagree": 0}, "on_each_pair's_order": {"agree": 5, "disagree": 0, "too_close_to_tell": 1}}, "PBE0-D3(BJ) against ωB97M-V": {"on_each_member's_sign": {"agree": 4, "disagree": 0}, "on_each_pair's_order": {"agree": 5, "disagree": 0, "too_close_to_tell": 1}, "mean_difference": 8.32, "mean_absolute_difference_as_percent_of_the_mean_size": 8.6, "mean_absolute_difference_in_changes_between_members_as_percent_of_their_mean_size": 8.4}, "r²SCAN-D4 against ωB97M-V": {"on_each_member's_sign": {"agree": 4, "disagree": 0}, "on_each_pair's_order": {"agree": 5, "disagree": 0, "too_close_to_tell": 1}, "mean_difference": 4.75, "mean_absolute_difference_as_percent_of_the_mean_size": 4.9, "mean_absolute_difference_in_changes_between_members_as_percent_of_their_mean_size": 8.6}, "LC-ωPBE-D3(BJ) against ωB97M-V": {"on_each_member's_sign": {"agree": 4, "disagree": 0}, "on_each_pair's_order": {"agree": 5, "disagree": 0, "too_close_to_tell": 1}, "mean_difference": 24.0, "mean_absolute_difference_as_percent_of_the_mean_size": 24.7, "mean_absolute_difference_in_changes_between_members_as_percent_of_their_mean_size": 9.1}, "ωB97M-V in C-PCM against ωB97M-V": {"on_each_member's_sign": {"agree": 4, "disagree": 0}, "on_each_pair's_order": {"agree": 5, "disagree": 0, "too_close_to_tell": 1}, "mean_difference": 25.2, "mean_absolute_difference_as_percent_of_the_mean_size": 26.0, "mean_absolute_difference_in_changes_between_members_as_percent_of_their_mean_size": 18.4}}}]}